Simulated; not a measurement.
{"series": "Pairs of Lu on a site of Hf with a defect on a site of Hf in monoclinic HfO2, at the charge -2", "what_changes": "the partner", "about": "These values are gathered from the members' own records, and the series may have further members that aren't given here. A pair of members is compared in the methods that have both. The methods disagree on it if two put it in opposite orders, each by more than any stated margin, and it's otherwise too close to tell if one is within that margin. Signs are counted likewise. A percentage is null where the mean size is within the margin. Agreement between methods doesn't show that they're right.", "quantities": [{"quantity": "the relaxation volume with the Fermi level tied to the valence band's edge, in Å³", "methods_and_checks": ["Plane-wave PAW DFT, from supercells' stresses, with each method on its own lattice. Against measurements, and as a share of their mean size, HSE06 missed the volumes of 12 dopants in Si, Ge, GaAs and diamond by 20% on average, the pressure shifts of 16 levels in Si, Ge, GaAs and InP by 19%, and the traceless dipoles of 6 defects in Si and diamond by 26%, with every clear sign right. Most of those levels' shifts are largely the band's own. No other host was checked, and so no oxide or nitride."], "members": [{"member": "Sc on a site of Hf", "note": "In the search this pair lay above its separated parts at every Fermi level, so it isn't bound, and would last only while they can't move.", "HSE06": 6.4, "DD-r²SCAN": 7.8, "r²SCAN": 7.3}, {"member": "Y on a site of Hf", "note": "In the search this pair lay above its separated parts at every Fermi level, so it isn't bound, and would last only while they can't move.", "HSE06": 13.2, "DD-r²SCAN": 14.6, "r²SCAN": 14.2}], "agreement": {"margin": 0.7, "all methods": {"on_each_member's_sign": {"agree": 2, "disagree": 0}, "on_each_pair's_order": {"agree": 1, "disagree": 0}}, "DD-r²SCAN against HSE06": {"on_each_member's_sign": {"agree": 2, "disagree": 0}, "on_each_pair's_order": {"agree": 1, "disagree": 0}, "mean_difference": 1.4, "mean_absolute_difference_as_percent_of_the_mean_size": 14.3, "mean_absolute_difference_in_changes_between_members_as_percent_of_their_mean_size": 0.0}, "r²SCAN against HSE06": {"on_each_member's_sign": {"agree": 2, "disagree": 0}, "on_each_pair's_order": {"agree": 1, "disagree": 0}, "mean_difference": 0.95, "mean_absolute_difference_as_percent_of_the_mean_size": 9.7, "mean_absolute_difference_in_changes_between_members_as_percent_of_their_mean_size": 1.5}}}]}